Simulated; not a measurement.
{"formula": "InAl2B28", "space_group": "P1", "property": "Bader charges", "method": {"name": "r²SCAN, with Bader's analysis of the density", "program": "our DFT code", "known_error": "In our tests on over 100 crystals, our DFT code's and VASP's mean charges of an element differed by 0.01 e in the median, and by about 0.3 e at most, in perchlorates, where our DFT code's match a calculation with all the electrons."}, "notes": ["Sites are numbered by element in the order of the structure's list, and are given only where an element's atoms differ by 0.05 e or more.", "A Bader charge is not an oxidation state: in a salt it's usually smaller, and in an alloy it also counts how the atoms share the space.", "Our own script averages the atoms' charges, and gives any maximum of the density on a bond between two like atoms of a non-metal or metalloid to those atoms.", "Electrons between the atoms, as in an electride, count as an atom's unless the density has a maximum there."], "structure": {"cell": {"a": 7.203, "b": 7.225, "c": 10.982, "alpha": 102.82, "beta": 101.19, "gamma": 111.35}, "sites": [["In", "1a", -0.0013, -0.006, -0.0028], ["In", "1a", 0.2043, 0.4801, 0.2728], ["Al", "1a", 0.5581, 0.1809, 0.6183], ["Al", "1a", 0.582, 0.4682, 0.8856], ["Al", "1a", 0.6125, 0.7595, 0.1487], ["Al", "1a", 0.9376, 0.5206, 0.5781], ["B", "1a", 0.1923, 0.25, 0.433], ["B", "1a", 0.194, 0.5948, 0.7739], ["B", "1a", 0.1925, 0.0937, 0.274], ["B", "1a", 0.1956, 0.7522, 0.9312], ["B", "1a", 0.2139, 0.1076, 0.5481], ["B", "1a", 0.2155, 0.3562, 0.7977], ["B", "1a", 0.2172, 0.6083, 0.0472], ["B", "1a", 0.2223, 0.8642, 0.299], ["B", "1a", 0.23, 0.3664, 0.9651], ["B", "1a", 0.2355, 0.8709, 0.4667], ["B", "1a", 0.3482, 0.6053, 0.9265], ["B", "1a", 0.3526, 0.1111, 0.4241], ["B", "1a", 0.3624, 0.2737, 0.708], ["B", "1a", 0.3626, 0.6733, 0.6777], ["B", "1a", 0.3667, 0.5182, 0.5238], ["B", "1a", 0.3635, 0.7775, 0.2087], ["B", "1a", 0.3697, 0.0158, 0.0238], ["B", "1a", 0.371, 0.1768, 0.1834], ["B", "1a", 0.3994, 0.2822, 0.0499], ["B", "1a", 0.4024, 0.7863, 0.5499], ["B", "1a", 0.5047, 0.0149, 0.179], ["B", "1a", 0.5061, 0.5133, 0.6769], ["B", "1a", 0.5546, 0.1848, 0.9674], ["B", "1a", 0.5582, 0.9361, 0.7193], ["B", "1a", 0.5583, 0.436, 0.2187], ["B", "1a", 0.564, 0.6933, 0.4705], ["B", "1a", 0.5624, 0.1729, 0.8075], ["B", "1a", 0.5671, 0.6742, 0.3112], ["B", "1a", 0.6186, 0.7804, 0.9589], ["B", "1a", 0.6228, 0.5216, 0.5492], ["B", "1a", 0.6224, 0.7661, 0.7973], ["B", "1a", 0.6263, 0.0199, 0.0499], ["B", "1a", 0.6277, 0.2836, 0.459], ["B", "1a", 0.6301, 0.2682, 0.3001], ["B", "1a", 0.679, 0.4395, 0.092], ["B", "1a", 0.6836, 0.9453, 0.5893], ["B", "1a", 0.7844, 0.1704, 0.2189], ["B", "1a", 0.7872, 0.6776, 0.7178], ["B", "1a", 0.8169, 0.2783, 0.085], ["B", "1a", 0.8206, 0.1857, 0.5561], ["B", "1a", 0.8186, 0.4379, 0.2442], ["B", "1a", 0.822, 0.6792, 0.0601], ["B", "1a", 0.8182, 0.9417, 0.7443], ["B", "1a", 0.8214, 0.7851, 0.5883], ["B", "1a", 0.8333, 0.3493, 0.8393], ["B", "1a", 0.8347, 0.849, 0.3457], ["B", "1a", 0.9512, 0.0866, 0.3031], ["B", "1a", 0.9566, 0.592, 0.8019], ["B", "1a", 0.9648, 0.098, 0.4694], ["B", "1a", 0.9677, 0.5943, 0.9684], ["B", "1a", 0.9678, 0.3475, 0.7208], ["B", "1a", 0.9702, 0.8477, 0.2231], ["B", "1a", 0.9898, 0.2055, 0.8338], ["B", "1a", 0.9903, 0.3639, 0.992], ["B", "1a", 0.9933, 0.7065, 0.3371], ["B", "1a", 0.9957, 0.8597, 0.495]], "relaxed_in": "r²SCAN", "starting_structure": "a guess, made by putting other elements into another crystal's structure, and relaxing or resizing it with learned potentials"}, "values": {"mean_charges_e": {"In": 1.21, "Al": 2.39, "B": -0.21}, "charges_of_unlike_sites_e": {"In1": 1.15, "In2": 1.27, "Al1": 2.44, "Al2": 2.44, "Al3": 2.43, "Al4": 2.26, "B1": -0.12, "B2": -0.27, "B3": -0.12, "B4": -0.02, "B5": -0.14, "B6": -0.05, "B7": -0.1, "B8": 0.02, "B9": -0.08, "B10": -0.09, "B11": -0.41, "B12": -0.31, "B13": -0.67, "B14": -0.1, "B15": -0.1, "B16": -0.44, "B17": -0.08, "B18": -0.12, "B19": -0.08, "B20": -0.08, "B21": -0.28, "B22": -0.35, "B23": -0.04, "B24": -0.12, "B25": -0.11, "B26": 0.0, "B27": -0.67, "B28": -0.44, "B29": -0.81, "B30": -0.37, "B31": -0.07, "B32": -0.15, "B33": -0.59, "B34": 0.09, "B35": -0.44, "B36": -0.26, "B37": -0.07, "B38": -0.22, "B39": -0.14, "B40": -0.55, "B41": -0.1, "B42": -0.83, "B43": -0.05, "B44": -0.26, "B45": -0.37, "B46": -0.27, "B47": -0.07, "B48": -0.22, "B49": 0.1, "B50": -0.1, "B51": -0.35, "B52": -0.18, "B53": -0.04, "B54": -0.13, "B55": -0.12, "B56": -0.08}, "mean_basin_volumes_Å3": {"In": 14.8, "Al": 4.3, "B": 8.0}}, "ground_state": {"method": "r²SCAN", "program": "our DFT code", "energy_above_hull_meV_per_atom": 9, "magnetic_order": "none"}, "notes_on_the_results": {"notes": ["The remaining notes are on the crystal's structure and ground state.", "The ground state's Fermi level lies about 0.5 eV above a gap of about 0.5 eV, with 2 electrons between them for every 62 atoms."]}, "run_times": {"this_property": ["Our DFT code, r²SCAN single point with Bader charges (62 atoms, 192 k-points): 1.9 min on 16 vCPUs (AMD EPYC)."]}}